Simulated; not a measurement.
{"series": "Single impacts of Kr on Si₀.₅Ge₀.₅(100)-(2×1), with one Cl on each dimer atom, along the normal, aimed at point 1 of an evenly scattered sequence", "what_changes": "the impact's energy", "about": "These values are gathered from the members' own records, and the series may have further members that aren't given here. A pair of members is compared in the methods that have both. The methods disagree on it if two put it in opposite orders, each by more than any stated margin, and it's otherwise too close to tell if one is within that margin. Signs are counted likewise. A percentage is null where the mean size is within the margin. Agreement between methods doesn't show that they're right.", "quantities": [{"quantity": "the share of its energy that the projectile takes away, in %", "methods_and_checks": ["Each value is from one trajectory of a neutral atom into a slab at rest, by Born–Oppenheimer dynamics in VASP in the functional that is named. It hasn't been checked against measurements. The periodic cells are small, which can change what leaves and the damage. Such cells were tested against much larger ones with Ar, on a learned potential. Where either cell lost an atom off its top, both lost as many in about 70%. The counts of broken bonds differed by 28% of their mean. Bonds are judged by distance."], "members": [{"member": "25 eV", "note": "In r²SCAN: The Kr is reflected, and keeps 0.99 eV (4.0% of its energy). Nothing else leaves within 583 fs. Once relaxed, atoms of the slab that have moved by over 1 Å: 1 Ge, 1 Si and 2 Cl (the deepest began 4.1 Å beneath the host's top). The furthest move is 4.16 Å. Bonds between its remaining atoms that are broken: 5 Ge–Si, 2 Ge–Ge and 1 Ge–Cl. New ones: 4 Ge–Si, 3 Ge–Ge and 1 Si–Cl (2.06 to 2.81 Å). Its own record lists a doubt.", "r²SCAN": 4.0, "PBEsol": 6.1, "RPBE": 5.9}, {"member": "50 eV", "note": "In r²SCAN: The Kr is reflected, and keeps 2.06 eV (4.1% of its energy). Nothing else leaves within 1050 fs. The impact reaches the slab's back, so the slab wasn't relaxed. Its own record lists a doubt.", "r²SCAN": 4.1}]}, {"quantity": "the projectile's greatest depth beneath the host's highest atom, in Å", "methods_and_checks": ["Each value is from one trajectory of a neutral atom into a slab at rest, by Born–Oppenheimer dynamics in VASP in the functional that is named. It hasn't been checked against measurements."], "members": [{"member": "25 eV", "note": "Its own record lists a doubt.", "r²SCAN": -2.49, "PBEsol": -1.7, "RPBE": -2.52}, {"member": "50 eV", "note": "Its own record lists a doubt.", "r²SCAN": -0.01}]}, {"quantity": "the greatest kinetic energy of any of the slab's atoms, in eV", "methods_and_checks": ["Each value is from one trajectory of a neutral atom into a slab at rest, by Born–Oppenheimer dynamics in VASP in the functional that is named. It hasn't been checked against measurements."], "members": [{"member": "25 eV", "note": "Its own record lists a doubt.", "r²SCAN": 13.95, "PBEsol": 14.08, "RPBE": 14.13}, {"member": "50 eV", "note": "Its own record lists a doubt.", "r²SCAN": 27.21}]}, {"quantity": "the potential energy at the step with the greatest force on the projectile, in eV", "methods_and_checks": ["Single points in VASP on structures from one r²SCAN trajectory for each member, counted from the slab at rest and the projectile far away. All the methods share those structures, and what an impact leaves is partly chance, so their agreement doesn't make a jump between members a trend. No such energy has been checked against a measurement."], "members": [{"member": "25 eV", "note": "Its own record lists a doubt.", "r²SCAN": 9.25, "r²SCAN+rVV10": 9.13, "PBEsol": 8.59, "RPBE": 9.44}, {"member": "50 eV", "note": "Its own record lists a doubt.", "r²SCAN": 17.07, "r²SCAN+rVV10": 16.93, "PBEsol": 16.17, "RPBE": 17.22}], "agreement": {"margin": 0.2, "all methods": {"on_each_member's_sign": {"agree": 2, "disagree": 0}, "on_each_pair's_order": {"agree": 1, "disagree": 0}}, "r²SCAN+rVV10 against r²SCAN": {"on_each_member's_sign": {"agree": 2, "disagree": 0}, "on_each_pair's_order": {"agree": 1, "disagree": 0}, "mean_difference": -0.13, "mean_absolute_difference_as_percent_of_the_mean_size": 1.0, "mean_absolute_difference_in_changes_between_members_as_percent_of_their_mean_size": 0.3}, "PBEsol against r²SCAN": {"on_each_member's_sign": {"agree": 2, "disagree": 0}, "on_each_pair's_order": {"agree": 1, "disagree": 0}, "mean_difference": -0.78, "mean_absolute_difference_as_percent_of_the_mean_size": 5.9, "mean_absolute_difference_in_changes_between_members_as_percent_of_their_mean_size": 3.1}, "RPBE against r²SCAN": {"on_each_member's_sign": {"agree": 2, "disagree": 0}, "on_each_pair's_order": {"agree": 1, "disagree": 0}, "mean_difference": 0.17, "mean_absolute_difference_as_percent_of_the_mean_size": 1.3, "mean_absolute_difference_in_changes_between_members_as_percent_of_their_mean_size": 0.5}}}]}